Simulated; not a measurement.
{"formula": "Ta3TeCl7", "space_group": "P-3m1", "property": "Bader charges", "method": {"name": "r²SCAN+rVV10, with Bader's analysis of the density", "program": "our DFT code", "known_error": "In our tests on over 100 crystals, our DFT code's and VASP's mean charges of an element differed by 0.01 e in the median, and by about 0.3 e at most, in perchlorates, where our DFT code's match a calculation with all the electrons."}, "notes": ["Sites are numbered by element in the order of the structure's list, and are given only where an element's atoms differ by 0.05 e or more.", "A Bader charge is not an oxidation state: in a salt it's usually smaller, and in an alloy it also counts how the atoms share the space.", "Our own script averages the atoms' charges, and gives any maximum of the density on a bond between two like atoms of a non-metal or metalloid to those atoms.", "The values leave out spin–orbit coupling."], "caution": "The crystal's structure or ground state is in some doubt; see the notes after the results.", "structure": {"cell": {"a": 6.855, "c": 12.694}, "sites": [["Ta", "6i", 0.472, 0.528, 0.2397], ["Te", "2d", "1/3", "2/3", 0.4093], ["Cl", "2d", "1/3", "2/3", 0.8674], ["Cl", "6i", 0.1655, 0.8345, 0.6617], ["Cl", "6i", 0.1677, 0.8323, 0.1149]], "relaxed_in": "r²SCAN+rVV10", "starting_structure": "a guess, made by putting other elements into another crystal's structure, and relaxing or resizing it with learned potentials"}, "values": {"mean_charges_e": {"Ta": 1.61, "Te": -0.4, "Cl": -0.63}, "charges_of_unlike_sites_e": {"Cl1": -0.67, "Cl2": -0.65, "Cl3": -0.6}, "mean_basin_volumes_Å3": {"Ta": 13.7, "Te": 36.6, "Cl": 25.5}}, "ground_state": {"method": "r²SCAN+rVV10", "program": "our DFT code", "energy_above_hull_meV_per_atom": 0, "magnetic_order": "none"}, "notes_on_the_results": {"notes": ["The remaining notes are on the crystal's structure and ground state.", "Learned potentials relaxed some other structures of this formula and put them higher, and DFT didn't calculate them, so one may still be lower.", "At its size, the gap in r²SCAN+rVV10 is typically 20 to 40% too narrow, by our tests, and can be under half the real one."]}, "run_times": {"this_property": ["Our DFT code, r²SCAN+rVV10 single point with Bader charges (22 atoms, 108 k-points): 20 s on 16 vCPUs (Intel Xeon)."]}}